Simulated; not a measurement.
{"series": "Paramagnetic pairs with an interstitial H in rutile TiO₂, at the charge +1", "what_changes": "its partner (a small v is a vacancy)", "about": "These values are gathered from the members' own records, and the series may have further members that aren't given here. A pair of members is compared in the methods that have both. The methods disagree on it if two put it in opposite orders, each by more than any stated margin, and it's otherwise too close to tell if one is within that margin. Signs are counted likewise. A percentage is null where the mean size is within the margin. Agreement between methods doesn't show that they're right.", "quantities": [{"quantity": "the principal hyperfine coupling of ¹⁷O, for the shell and along the axis where it's largest in HSE06, in MHz", "methods_and_checks": ["These are calculated by DFT in VASP, in HSE06, a dielectric-dependent PBE0, r²SCAN and PBEsol, all at HSE06's static structure, with no spin–orbit coupling. Even in the hybrids, a small isotropic part can be off by tens of per cent or more for that reason, as each record's tests on radicals show. Each cell has one k-point. For the same spin density a coupling goes as 1/S. Against measured couplings, HSE06's median error in size was 7% for nuclei other than transition-metal guests' own, which passed our check, and 39% for those, which missed it: d³ and d⁵ ions were too small, and the d⁷ and d⁸ ions of Co, Ni and Cu too large."], "members": [{"member": "Al_Ti, S = 1/2", "HSE06": -313.0, "DD-PBE0": -283.0, "r²SCAN": -331.0, "PBEsol": -182.0}, {"member": "H_i, S = 1/2", "note": "the PAW file's error in its metal's a is large; never the lowest charge", "HSE06": 9.91, "DD-PBE0": 8.81, "r²SCAN": 6.14, "PBEsol": 5.76}], "agreement": {"margin": 1.0, "all methods": {"on_each_member's_sign": {"agree": 2, "disagree": 0}, "on_each_pair's_order": {"agree": 1, "disagree": 0}}, "DD-PBE0 against HSE06": {"on_each_member's_sign": {"agree": 2, "disagree": 0}, "on_each_pair's_order": {"agree": 1, "disagree": 0}, "mean_difference": 14.4, "mean_absolute_difference_as_percent_of_the_mean_size": 9.6, "mean_absolute_difference_in_changes_between_members_as_percent_of_their_mean_size": 9.6}, "r²SCAN against HSE06": {"on_each_member's_sign": {"agree": 2, "disagree": 0}, "on_each_pair's_order": {"agree": 1, "disagree": 0}, "mean_difference": -10.9, "mean_absolute_difference_as_percent_of_the_mean_size": 6.7, "mean_absolute_difference_in_changes_between_members_as_percent_of_their_mean_size": 4.4}, "PBEsol against HSE06": {"on_each_member's_sign": {"agree": 2, "disagree": 0}, "on_each_pair's_order": {"agree": 1, "disagree": 0}, "mean_difference": 63.4, "mean_absolute_difference_as_percent_of_the_mean_size": 41.9, "mean_absolute_difference_in_changes_between_members_as_percent_of_their_mean_size": 41.9}}}, {"quantity": "the principal hyperfine coupling of ⁴⁷Ti, for the shell and along the axis where it's largest in HSE06, in MHz", "methods_and_checks": ["These are calculated by DFT in VASP, in HSE06, a dielectric-dependent PBE0, r²SCAN and PBEsol, all at HSE06's static structure, with no spin–orbit coupling. Even in the hybrids, a small isotropic part can be off by tens of per cent or more for that reason, as each record's tests on radicals show. Each cell has one k-point. For the same spin density a coupling goes as 1/S. Against measured couplings, HSE06's median error in size was 7% for nuclei other than transition-metal guests' own, which passed our check, and 39% for those, which missed it: d³ and d⁵ ions were too small, and the d⁷ and d⁸ ions of Co, Ni and Cu too large."], "members": [{"member": "Al_Ti, S = 1/2", "HSE06": 3.46, "DD-PBE0": 3.01, "r²SCAN": 4.45, "PBEsol": 2.23}, {"member": "H_i, S = 1/2", "note": "the PAW file's error in its metal's a is large; never the lowest charge", "HSE06": 56.1, "DD-PBE0": 42.9, "r²SCAN": 25.2, "PBEsol": 24.4}], "agreement": {"margin": 1.0, "all methods": {"on_each_member's_sign": {"agree": 2, "disagree": 0}, "on_each_pair's_order": {"agree": 1, "disagree": 0}}, "DD-PBE0 against HSE06": {"on_each_member's_sign": {"agree": 2, "disagree": 0}, "on_each_pair's_order": {"agree": 1, "disagree": 0}, "mean_difference": -6.83, "mean_absolute_difference_as_percent_of_the_mean_size": 22.9, "mean_absolute_difference_in_changes_between_members_as_percent_of_their_mean_size": 24.2}, "r²SCAN against HSE06": {"on_each_member's_sign": {"agree": 2, "disagree": 0}, "on_each_pair's_order": {"agree": 1, "disagree": 0}, "mean_difference": -15.0, "mean_absolute_difference_as_percent_of_the_mean_size": 53.5, "mean_absolute_difference_in_changes_between_members_as_percent_of_their_mean_size": 60.6}, "PBEsol against HSE06": {"on_each_member's_sign": {"agree": 2, "disagree": 0}, "on_each_pair's_order": {"agree": 1, "disagree": 0}, "mean_difference": -16.5, "mean_absolute_difference_as_percent_of_the_mean_size": 55.3, "mean_absolute_difference_in_changes_between_members_as_percent_of_their_mean_size": 57.9}}}]}